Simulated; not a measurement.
{"reaction": "Ti(N(CH3)2)3Cp + CH3OH → Ti(N(CH3)2)2(CH3O)Cp + HN(CH3)2", "what": "Protolysis in the gas: the CH3O of CH3OH takes the place of N(CH3)2 on Ti, and that leaves with its H.", "abbreviations": {"Cp": "cyclopentadienyl, C5H5"}, "about": "One reaction of two uncharged molecules in the gas. The first is a precursor for atomic layer or chemical vapour deposition, a fragment of one or the product of its earlier exchanges, and the other a co-reactant, etchant, by-product or radical that it may meet. Such reactions run where doses overlap, and are only analogues of those on a surface. The reaction was listed by rule, so the same pair may react faster in another way, and its molecules may never have been made. Each is taken as a monomer, though some, such as BH3 and many of Al's, dimerise. Formulas show which atoms are joined, and no multiple bonds.", "method": {"program": "PySCF 2.15.1, in Gaussian basis sets with density fitting. Elements beyond Kr have scalar-relativistic core potentials, and lighter ones no relativity.", "search": "The learned potential OrbMol-v2 searched each molecule's shapes, conformers and spins. It sought the path from random guesses with the bonds half made, and by drawing the free molecules together, and followed each saddle down on both sides. Isomers of one complex are taken to interconvert freely.", "structures": "The lowest few forms of each molecule and the lowest path's saddles were relaxed in ωB97X-D3(BJ), in def2-TZVP with def2-SVP on C and H. So were that path's intermediates, and the reactants' complex and the deepest one where the potential binds them by over 34 kJ/mol, in one whole spin. That functional also gave the harmonic vibrations (by finite differences), the dipoles, the Mayer bond orders and the Hirshfeld charges, whose free atoms are spherical, spin-restricted Hartree–Fock ones.", "energies": "Single points on those structures in def2-TZVPD, with no counterpoise correction. ωB97M-V is the main method, and each molecule has the spin that is lowest in it. Open shells are unrestricted, and so is a singlet saddle, pair's complex or molecule with a partly filled d shell, where ωB97X-D3(BJ) finds that lower. Those states were tested for stability only in that functional, from which the others start. The d⁰ molecules of Cr, Ru and Os were tested too, unless a doubt says otherwise, but are taken as open shells only where all four functionals prefer that by 8 kJ/mol or more, since exact exchange favours it. Other singlet molecules are restricted and untested. r²SCAN has no exact exchange, and usually puts barriers too low. Spin–orbit coupling is left out, but for the levels of free O, OH and halogen atoms, which are from separate first-order PBE0 runs in our DFT code.", "thermal_terms": "Ideal gases at 1 bar, of rigid rotors with unscaled harmonic vibrations, each in one conformer. The entropy of modes under about 100 cm⁻¹ is damped by Grimme's formula. All the methods share these terms.", "rates": "Transition-state theory from the free reactants over each saddle, with Eckart's tunnelling. That is in series with their meeting, as hard spheres 5 Å across, and with the products' parting, by detailed balance with such a meeting (or for a single product, with its falling apart at kT/h). They're forward rates, in the limit of high pressure, with any complex in a steady state. An error of 10 kJ/mol changes one eightfold at 300 °C. The shared entropies' error can be tenfold too, and isn't in the spread."}, "known_errors": ["Against measurements on small molecules, ωB97M-V missed three of our five marks. Its reaction enthalpies are off by 7 kJ/mol on average (8%) in 27 cases with no transition metal, which passed, and by 20 (24%) in 14 with one, which missed. Its 16 rates of abstraction are off threefold on average, which passed. Its 12 other rates are off twentyfold, and their changes between like cases by 106%, which missed. The worst are its only two of transition metals: Ti(NMe2)4 with NH3 is ten million times too slow, for no known reason, and Fe(CO)4 with H2, which changes spin, 20,000 times too fast. Its 20 activation energies are off by 7 kJ/mol (42%), which missed. In that order CCSD(T), which lacks that Ti case, is off by 6%, 16%, elevenfold, eightfold and 21%. Four more cases have no calculated rate. Nearly all the rates are of silanes and germanes, and none is of Mo, W, Ru, Rh or Ir, nor of an exchange between centres, a silylation, an addition to an oxo or a transfer of O.", "In 47 random cases with a rate, most of them small, a separate search from other random starts gave one over ten times higher in 1 (2%), by 300,000 times, and over ten times lower in 2.", "DFT refines only the potential's lowest saddle for a stage, unless that fails. "], "molecules": {"Ti(N(CH3)2)3Cp": {"spin": "singlet", "reacting_bonds": ["Ti–N 1.91 Å, order 1.00"], "dipole_D": 0.39, "symmetry_number": 1}, "CH3OH": {"spin": "singlet", "reacting_bonds": ["H–O 0.96 Å, order 0.98"], "dipole_D": 1.78, "symmetry_number": 1}, "Ti(N(CH3)2)2(CH3O)Cp": {"spin": "singlet", "reacting_bonds": ["Ti–O 1.82 Å, order 0.97"], "dipole_D": 0.76, "symmetry_number": 1}, "HN(CH3)2": {"spin": "singlet", "reacting_bonds": ["H–N 1.01 Å, order 0.98"], "dipole_D": 1.07, "symmetry_number": 1}}, "reaction_enthalpy_at_298_K_kJ_mol": {"ωB97M-V": -68.4, "PW6B95-D3(BJ)": -67.3, "PBE0-D3(BJ)": -66.2, "r²SCAN-D4": -71.5, "range": "5.3 kJ/mol, 8% of their mean size", "signs": "agree"}, "of_which_zero_point_kJ_mol": 2.9, "reaction_entropy_at_298_K_J_mol_K": 4.7, "ωB97M-V_reaction_free_energy_at_1_bar_kJ_mol": {"100 °C": -70.1, "200 °C": -70.5, "300 °C": -70.8, "400 °C": -71.1}, "paths": [{"whole_spin": "singlet", "tries": 224, "path": "The lowest found. A lower one may exist.", "stages": [{"saddle_between": "the reactants' complex and the products' complex, by descents on the potential, whose saddle is like this one", "imaginary_mode_cm-1": "634i", "enthalpy_over_the_free_reactants_at_298_K_kJ_mol": {"ωB97M-V": 14.7, "PW6B95-D3(BJ)": 14.0, "PBE0-D3(BJ)": 14.9, "r²SCAN-D4": 6.4, "range": "8.5 kJ/mol, 68% of their mean size", "signs": "agree"}, "of_which_zero_point_kJ_mol": 0.9, "entropy_at_298_K_J_mol_K": -204.9, "parting": ["Ti–N 2.17 Å, order 0.60", "H–O 1.13 Å, order 0.61"], "forming": ["Ti–O 2.34 Å, order 0.43", "H–N 1.36 Å, order 0.33"], "charge_on_the_first_reactants_atoms_e": 0.07, "structure_Å": "Ti 0.00 0.00 0.00; C -1.74 -0.11 2.73; H -2.67 -0.63 2.43; H -1.01 -0.87 3.04; H -1.98 0.50 3.62; N -1.19 0.72 1.66; C -2.05 1.89 1.47; H -3.09 1.61 1.22; H -2.08 2.51 2.38; H -1.68 2.51 0.64; C -2.83 -0.14 -0.85; H -3.61 0.59 -1.14; H -3.05 -1.08 -1.39; H -2.93 -0.34 0.22; N -1.51 0.36 -1.17; C -1.37 0.47 -2.61; H -0.38 0.86 -2.88; H -2.14 1.14 -3.03; H -1.49 -0.52 -3.11; C 2.39 0.81 -1.87; H 2.76 -0.22 -1.81; H 2.19 1.04 -2.94; H 3.21 1.48 -1.55; N 1.21 1.01 -1.06; C 0.82 2.41 -1.04; H 0.44 2.74 -2.02; H 1.67 3.06 -0.76; H 0.02 2.59 -0.31; C 0.77 -1.91 1.20; H 1.01 -1.78 2.25; C -0.51 -2.21 0.66; H -1.42 -2.39 1.23; C -0.41 -2.20 -0.75; H -1.21 -2.38 -1.45; C 0.93 -1.88 -1.08; H 1.31 -1.77 -2.09; C 1.65 -1.70 0.13; H 2.69 -1.39 0.22; C 2.06 1.96 1.89; H 2.82 1.90 1.09; H 1.52 2.92 1.77; H 2.58 1.99 2.86; O 1.19 0.86 1.82; H 0.09 1.02 2.00"}], "lowest_complexes_found": [{"what": "the reactants' complex", "enthalpy_over_the_free_reactants_at_298_K_kJ_mol": {"ωB97M-V": -30.7, "PW6B95-D3(BJ)": -28.7, "PBE0-D3(BJ)": -29.1, "r²SCAN-D4": -29.4, "range": "2.0 kJ/mol, 7% of their mean size", "signs": "agree"}, "entropy_at_298_K_J_mol_K": -165.5, "parting": ["Ti–N 1.97 Å, order 0.81", "H–O 0.98 Å, order 0.91"], "forming": ["Ti–O 3.78 Å, order 0.05", "H–N 1.90 Å, order 0.06"], "charge_on_the_first_reactants_atoms_e": 0.07}]}], "rates": {"°C": [100, 200, 300, 400], "log10_rate_constant_cm3_per_molecule_and_s": {"ωB97M-V": [-19.0, -18.4, -17.9, -17.5], "PW6B95-D3(BJ)": [-18.9, -18.3, -17.8, -17.5], "PBE0-D3(BJ)": [-19.0, -18.4, -17.9, -17.5], "r²SCAN-D4": [-17.8, -17.4, -17.1, -16.9], "range": [1.2, 1.0, 0.8, 0.6]}, "ωB97M-V_log10_chance_per_collision": [-9.6, -9.0, -8.6, -8.3], "ωB97M-V_limited_at_300_°C_by": "a saddle", "ωB97M-V_tunnelling_factor_at_the_highest_saddle": [1.3, 1.2, 1.1, 1.1]}, "run_times": ["search over shapes, conformers and spins, with the learned potential OrbMol-v2, 2 runs (34 to 38 atoms): 117 to 296 s each on 16 vCPUs (AMD EPYC, Intel Xeon).", "ωB97X-D3(BJ) relaxations and vibrations, and single points in four functionals, in PySCF, 2 runs (34 to 38 atoms): 4,372 to 7,321 s each on 16 vCPUs (AMD EPYC).", "search over shapes, conformers and spins, with the learned potential OrbMol-v2, 2 runs (6 to 10 atoms): 12 to 25 s each on 4 vCPUs (AMD EPYC).", "ωB97X-D3(BJ) relaxations and vibrations, and single points in four functionals, in PySCF, 2 runs (6 to 10 atoms): 31 to 95 s each on 4 vCPUs (AMD EPYC).", "search for a reaction's path, with the learned potential OrbMol-v2 (44 atoms): 4,752 s on 16 vCPUs (AMD EPYC).", "ωB97X-D3(BJ) saddle search and vibrations, and single points in four functionals, in PySCF (44 atoms): 11,676 s on 32 vCPUs (AMD EPYC).", "ωB97X-D3(BJ) relaxation of a complex, its vibrations, and single points in four functionals, in PySCF (44 atoms): 11,350 s on 32 vCPUs (AMD EPYC).", "search for a reaction's path, with the learned potential OrbMol-v2 (44 atoms): 2,124 s on 32 vCPUs (Intel Xeon)."]}